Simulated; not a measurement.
{"material": "I4/mcm Ba₃SiO₅(112) on Ia-3 Gd₂O₃(110)", "family": "junctions of semiconductors and insulators", "design": {"substrate": "Gd2O3", "film": "Ba3SiO5", "fit": 1}, "method": "One abrupt interface between two stoichiometric slabs in vacuum, at 0 K, with the film strained to the substrate. Indices are on the axes of each space group's standard setting. Each crystal was relaxed beforehand in r²SCAN+rVV10 in VASP. The learned potential PET-MAD ranked its faces and endings, and with D3 chose the arrangement, and but for magnetic metals and some other magnets set the film's thinning and inner displacements and each slab's far face, which DFT holds as they are. r²SCAN+rVV10 in our DFT code (PAW, 480 eV, dipole correction) relaxed up to 6 Å on each side of the interface, and the same atoms of each slab alone, for up to three pairs of endings. The values are those of the pair with the highest work of separation less the cost of its two cuts, which is the potential's less what the bare slabs gain in DFT. Band edges are those of the unstrained bulk crystals in HSE06, plus any spin–orbit shift from r²SCAN in VASP, lined up by the atoms' potentials in each slab's middle, and followed to the interface along any field there.", "check_against_measurements": {"summary": "The valence offsets were compared with published measurements on 103 pairs, whatever face was measured, and the conduction offsets on 40, many of them derived from measured gaps. They were 0.91 and 0.93 eV off (root mean square). Half of the valence offsets were within 0.38 eV, but 19 missed by over 1 eV, and the worst by 3.9 eV. Sorted afterwards, those with a face that is said to be made neutral by a partly filled plane, or with a warning of a field, did no better than predicting no change, and those with a gap of over 6 eV were about 1.2 eV off. The work and the dipole are unchecked. About a fifth of the library was added after this comparison: most of its magnets, ordered alloys and semimetals, every crystal of over 24 atoms, and those with Pr, Nd or a noble gas.", "properties": {"valence offset": {"bar": "missed, with a mean error in a change of 0.92 eV, against a bar of 0.35 and 1.76 for predicting no change", "least_change_taken_as_resolved": "0.95 eV"}, "conduction offset": {"bar": "missed, with a mean error in a change of 0.70 eV, against a bar of 0.35 and 1.42 for predicting no change", "least_change_taken_as_resolved": "0.95 eV"}}}, "known_limit": "Where our DFT code holds a lanthanide's 4f shell in the core, it uses pslibrary's PAW files with an added f projector. That projector was set by agreement with VASP, so a repeat in VASP isn't wholly independent. Our DFT code often warns that a k-mesh, which is shifted off Γ, lacks the crystal's symmetry. For 107 bulk crystals with that warning, the HSE06 gaps were within 0.1 eV of VASP's. Its effect on the slabs is untested.", "warnings": ["The 4f electrons of Gd are held in the core, as for a trivalent atom, by pslibrary's PAW files with an added f projector that was set by agreement with VASP.", "Only those faces of Gd₂O₃ that have small cells were tried, so it may have one of lower energy.", "Nothing tests how far the two crystals would react in time, or whether this interface could be grown. Other faces, endings or oxygen contents can give very different values."], "caution": "Some of these results are doubtful; see the notes after them.", "substrate": {"formula": "Gd2O3", "space_group": "Ia-3", "lattice_lengths_A": [10.717, 10.717, 10.717], "face": "(110)", "cells_in_the_ending": 1, "outer_planes_before_relaxing": "Gd₃O₃, GdO₃ at 0.4 Å, GdO₃ at 1.9 Å, Gd₃O₂ at 2.2 Å", "on_the_relaxed_bare_face": "each element's outermost atom lies at a depth of 0.0 Å for O and 0.0 Å for Gd", "hse06_gap_eV": 5.39, "r2scan_rvv10_gap_without_spin_orbit_coupling_eV": 4.34, "spin_orbit_coupling_included": true, "bare_ionisation_energy_eV": 5.69, "bare_electron_affinity_eV": 0.29}, "film": {"formula": "Ba3SiO5", "space_group": "I4/mcm", "lattice_lengths_A": [7.252, 7.252, 11.241], "face": "(112)", "cells_in_the_ending": 1, "outer_planes_before_relaxing": "Ba₂O, BaO₂ at 1.3 Å, O at 1.6 Å, Si₂O₂ at 1.9 Å (the cut goes through a plane of Ba₄O₂, and leaves it partly filled, with Ba₂O)", "on_the_relaxed_bare_face": "each element's outermost atom lies at a depth of 0.0 Å for Ba, 0.1 Å for O and 1.6 Å for Si", "note": "The lattice lengths are the unstrained crystal's, and the bare levels the strained film's.", "hse06_gap_eV": 4.94, "r2scan_rvv10_gap_without_spin_orbit_coupling_eV": 3.93, "spin_orbit_coupling_included": true, "bare_ionisation_energy_eV": 3.4, "bare_electron_affinity_eV": -1.54}, "fit": "2 cells of Ba₃SiO₅(112) on 2 of Gd₂O₃(110), with [1-10] along [001], in 162.4 Å² and 380 atoms; the film is strained by +4.5% and −0.4% in the plane and −1.1% along its normal", "values": {"valence_offset_eV": 1.08, "conduction_offset_eV": 0.62, "work_of_separation_J_per_m2": 1.19, "shortest_distance_across_A": 2.27, "interface_dipole_eV": -1.21, "alignment": "staggered (type II), with the lower conduction edge in Gd₂O₃ and the higher valence edge in Ba₃SiO₅"}, "standard_errors": {}, "definitions": {"valence_offset_eV": "The film's valence edge less the substrate's.", "conduction_offset_eV": "The film's conduction edge less the substrate's.", "work_of_separation_J_per_m2": "The energy to part the interface into two relaxed slabs, with the film still strained.", "shortest_distance_across_A": "The shortest distance between an atom of the substrate and one of the film.", "interface_dipole_eV": "How far joining raises the film's levels against the substrate's, from where a common vacuum level puts them."}, "search": ["the learned potential PET-MAD, with D3's dispersion, relaxed 64 placings of 2 pairs of endings, and has a work of separation of 1.22 J/m² for this one", "Gd₂O₃ ends, before relaxing and in one cell of its face, in Gd₃O₃, GdO₃ at 0.4 Å, GdO₃ at 1.9 Å, Gd₃O₂ at 2.2 Å", "Ba₃SiO₅ ends, before relaxing and in one cell of its face, in Ba₂O, BaO₂ at 1.3 Å, O at 1.6 Å, Si₂O₂ at 1.9 Å (the cut goes through a plane of Ba₄O₂, and leaves it partly filled, with Ba₂O)", "the potential has no spin, and was given Y in place of Gd"], "other_endings": ["in the same DFT with Gd₂O₃ ending in GdO₃, Gd₃O₂ at 0.4 Å, O at 0.6 Å, Gd₃O₃ at 2.1 Å, which ranks 0.23 J/m² behind: valence offset +1.43 eV, conduction offset +0.97 eV, dipole −1.07 eV and work of separation 0.96 J/m², with a bare ionisation energy of 5.90 eV for Gd₂O₃ and O–Gd nearest across (its joined cell's furthest atom, of O, moved 1.09 Å)"], "bonding": "shortest distance across 2.27 Å (O–Gd, the film's atom first); contacts within 1.17 times their covalent radii and 0.7 Å of both atoms' shortest: O–Gd 4.9 per nm² at 2.27–2.51 Å, Ba–O 7.4 per nm² at 2.54–3.12 Å", "structure": {"cell_A": [[6.187, 8.75, 0.0], [-12.375, 8.75, 0.0], [0.0, 0.0, 50.4]], "symbols": "O Gd O O Gd Gd O O Gd O Gd O O O Gd Gd O O O Gd O Gd O O Gd Gd O O Gd O Gd O O O Gd Gd O O O Gd O Gd O O Gd Gd O O Gd O Gd O O O Gd Gd O O O Gd O Gd O O Gd Gd O O Gd O Gd O O O Gd Gd O O O Gd O Gd O O Gd Gd O O Gd O Gd O O O Gd Gd O O O Gd O Gd O O Gd Gd O O Gd O Gd O O O Gd Gd O O O Gd O Gd O O Gd Gd O O Gd O Gd O O O Gd Gd O O O Gd O Gd O O Gd Gd O O Gd O Gd O O O Gd Gd O O O Gd O Gd O O Gd Gd O O Gd O Gd O O O Gd Gd O O O Gd O Gd O O Gd Gd O O Gd O Gd O O O Gd Gd O O O Gd Ba Ba O O O Ba O Si Si O O O Ba O O O Ba Ba Ba Ba O O O Ba O Si Si O O O Ba O O O Ba Ba Ba Ba O O O Ba O Si Si O O O Ba O O O Ba Ba Ba Ba O O O Ba O Si Si O O O Ba O O O Ba Ba Ba Ba O O O Ba O Si Si O O O Ba O O O Ba Ba Ba Ba O O O Ba O Si Si O O O Ba O O O Ba Ba Ba Ba O O O Ba O Si Si O O O Ba O O O Ba Ba Ba Ba O O O Ba O Si Si O O O Ba O O O Ba Ba Ba Ba O O O Ba O Si Si O O O Ba O O O Ba Ba Ba Ba O O O Ba O Si Si O O O Ba O O O Ba Ba", "substrate_atoms": 200, "positions_from_the_learned_potential_A": [[0.88, 4.3, 6.75], [-8.03, 8.96, 6.94], [-8.52, 11.08, 6.81], [-5.66, 14.73, 6.98], [1.56, 2.26, 7.12], [4.66, 6.6, 7.13], [2.48, 7.08, 7.03], [-3.74, 10.77, 7.32], [-1.24, 4.23, 7.28], [-10.09, 8.77, 7.35], [1.75, 5.41, 8.44], [5.31, 7.93, 8.65], [-7.05, 9.6, 8.73], [-8.29, 14.04, 8.72], [-7.91, 11.79, 8.82], [-1.75, 7.35, 8.73], [-5.69, 12.17, 8.95], [2.13, 3.16, 9.02], [-0.47, 5.47, 8.96], [-4.81, 10.03, 9.05], [-0.74, 8.64, 10.36], [4.43, 6.73, 10.49], [2.1, 6.54, 10.44], [-0.47, 2.34, 10.62], [-1.54, 4.38, 10.7], [-7.74, 8.75, 10.71], [-5.71, 15.17, 10.76], [-8.28, 10.97, 10.94], [-10.62, 10.79, 10.93], [-5.44, 8.83, 11.02], [-1.35, 7.52, 12.3], [-5.7, 12.02, 12.37], [-8.27, 14.39, 12.39], [-0.49, 5.32, 12.47], [1.74, 5.74, 12.54], [-4.45, 10.12, 12.54], [2.08, 3.5, 12.61], [0.86, 7.94, 12.69], [-11.52, 9.57, 12.71], [-7.93, 12.17, 12.78], [3.95, 8.74, 14.12], [-4.83, 13.26, 14.2], [-2.35, 6.8, 14.21], [-8.54, 10.62, 14.34], [-7.73, 15.31, 14.43], [1.55, 2.19, 14.43], [-0.74, 2.5, 14.53], [2.35, 6.32, 14.66], [1.74, 8.61, 14.67], [-7.04, 13.13, 14.75], [-4.45, 9.71, 16.09], [2.24, 3.55, 16.16], [-0.86, 5.19, 16.18], [-11.36, 9.63, 16.26], [-1.74, 7.38, 16.33], [-7.93, 11.76, 16.33], [0.49, 7.81, 16.4], [5.18, 7.49, 16.48], [-6.68, 9.86, 16.5], [1.35, 5.61, 16.57], [-6.93, 13.05, 17.9], [1.35, 2.32, 17.99], [-4.1, 10.89, 18.0], [2.6, 6.7, 18.13], [-7.73, 8.75, 18.22], [-1.55, 4.38, 18.22], [-8.79, 10.8, 18.32], [-2.08, 6.61, 18.45], [-7.54, 15.18, 18.46], [0.74, 4.45, 18.54], [-7.52, 11.89, 19.84], [0.48, 7.67, 19.92], [-11.36, 9.97, 19.91], [-6.67, 9.67, 20.04], [-4.46, 10.09, 20.03], [1.73, 5.75, 20.07], [5.19, 7.9, 20.1], [-5.31, 12.29, 20.25], [-8.45, 13.94, 20.2], [-1.74, 7.81, 20.27], [0.87, 4.34, 21.63], [-7.97, 8.88, 21.8], [-8.52, 11.14, 21.68], [-5.52, 14.92, 21.82], [-10.79, 10.94, 21.89], [4.55, 6.6, 21.91], [2.3, 6.86, 22.05], [-3.79, 10.66, 22.12], [-1.37, 4.31, 22.26], [-10.21, 8.74, 22.45], [1.77, 5.14, 23.52], [5.23, 8.06, 23.44], [-7.15, 9.63, 23.78], [-8.33, 13.97, 23.51], [-7.83, 11.91, 23.74], [-1.76, 7.51, 23.68], [-5.56, 11.96, 23.86], [-10.18, 11.73, 23.85], [-0.38, 5.8, 23.96], [-4.96, 9.73, 23.7], [-2.22, 13.05, 6.75], [1.25, 8.96, 6.94], [0.76, 11.08, 6.81], [-2.57, 5.98, 6.98], [-1.53, 11.01, 7.12], [-4.62, 6.6, 7.13], [-6.8, 7.08, 7.03], [-0.64, 2.02, 7.32], [-4.33, 12.98, 7.28], [-0.81, 8.77, 7.35], [-7.53, 5.41, 8.44], [-3.97, 7.93, 8.65], [2.23, 9.6, 8.73], [-5.19, 5.29, 8.72], [1.38, 11.79, 8.82], [-4.84, 16.1, 8.73], [-2.6, 3.42, 8.95], [-0.96, 11.91, 9.02], [-3.56, 14.22, 8.96], [-1.72, 1.28, 9.05], [-10.02, 8.64, 10.36], [-4.85, 6.73, 10.49], [-7.18, 6.54, 10.44], [-3.56, 11.09, 10.62], [-4.63, 13.13, 10.7], [1.54, 8.75, 10.71], [-2.62, 6.42, 10.76], [1.0, 10.97, 10.94], [-1.34, 10.79, 10.93], [3.84, 8.83, 11.02], [-10.63, 7.52, 12.3], [-2.6, 3.27, 12.37], [-5.18, 5.64, 12.39], [-3.58, 14.07, 12.47], [-7.54, 5.74, 12.54], [-1.35, 1.37, 12.54], [-1.01, 12.25, 12.61], [-8.43, 7.94, 12.69], [-2.24, 9.57, 12.71], [-4.83, 3.42, 12.78], [-5.33, 8.74, 14.12], [-1.74, 4.51, 14.2], [-5.45, 15.55, 14.21], [0.74, 10.62, 14.34], [-4.64, 6.56, 14.43], [-1.55, 10.94, 14.43], [-3.83, 11.25, 14.53], [-6.93, 6.32, 14.66], [-7.54, 8.61, 14.67], [-3.95, 4.38, 14.75], [-1.35, 0.96, 16.09], [-0.86, 12.3, 16.16], [-3.95, 13.94, 16.18], [-2.08, 9.63, 16.26], [-4.83, 16.13, 16.33], [1.35, 11.76, 16.33], [-8.79, 7.81, 16.4], [-4.1, 7.49, 16.48], [2.6, 9.86, 16.5], [-7.93, 5.61, 16.57], [-3.83, 4.3, 17.9], [-1.74, 11.07, 17.99], [-1.01, 2.14, 18.0], [-6.68, 6.7, 18.13], [1.55, 8.75, 18.22], [-4.64, 13.13, 18.22], [0.49, 10.8, 18.32], [-5.18, 15.36, 18.45], [-4.45, 6.43, 18.46], [-2.35, 13.2, 18.54], [-4.43, 3.14, 19.84], [-8.83, 7.68, 19.96], [-2.1, 9.98, 19.87], [2.64, 9.68, 20.01], [-1.35, 1.39, 20.08], [-7.54, 5.77, 20.08], [-4.09, 7.87, 20.13], [-2.22, 3.59, 20.26], [-5.35, 5.17, 20.19], [-4.87, 16.53, 20.29], [-2.23, 13.16, 21.63], [1.38, 8.86, 21.73], [0.73, 11.08, 21.65], [-2.31, 6.29, 21.86], [-1.53, 10.98, 21.86], [-4.64, 6.48, 21.92], [-6.89, 6.92, 22.05], [-0.68, 2.05, 22.16], [-4.42, 12.97, 22.21], [-0.85, 8.81, 22.28], [-7.44, 5.29, 23.57], [-3.95, 7.79, 23.57], [2.35, 9.55, 23.68], [-5.21, 5.03, 23.45], [1.23, 11.61, 23.78], [-5.04, 15.99, 23.68], [-2.68, 3.41, 23.82], [-1.07, 11.82, 23.81], [-3.5, 14.4, 23.96], [-1.74, 1.37, 23.91], [1.38, 2.08, 43.5], [-6.02, 13.08, 43.65], [-8.92, 12.48, 43.53], [-10.11, 8.6, 42.35], [-5.41, 15.19, 42.65], [3.62, 10.55, 42.57], [5.8, 8.96, 42.47], [-5.38, 16.69, 42.0], [-8.51, 12.27, 41.98], [2.01, 8.01, 42.23], [-0.38, 3.36, 42.26], [-7.11, 11.42, 41.85], [1.15, 5.5, 41.72], [-9.75, 11.51, 41.2], [-8.27, 13.72, 41.24], [-5.55, 16.55, 40.38], [-5.56, 13.52, 40.11], [-8.58, 9.23, 40.21], [4.09, 7.45, 40.37], [0.22, 1.96, 40.11], [3.47, 10.41, 40.0], [1.82, 6.62, 39.01], [0.3, 4.45, 39.01], [-9.18, 12.8, 38.81], [-7.03, 11.24, 38.6], [0.48, 5.94, 38.32], [3.6, 10.3, 38.36], [-10.33, 10.31, 38.34], [-7.24, 14.68, 38.34], [4.9, 9.36, 38.06], [-5.32, 16.61, 37.82], [2.25, 9.63, 37.69], [-2.4, 3.05, 37.7], [0.62, 5.85, 36.69], [0.35, 2.76, 36.47], [3.44, 7.12, 36.46], [-8.52, 9.9, 36.46], [-6.24, 13.11, 36.47], [-9.2, 12.78, 36.24], [-10.83, 9.0, 35.24], [-6.18, 15.58, 35.23], [2.93, 10.77, 35.11], [5.08, 9.27, 34.87], [-5.99, 17.08, 34.57], [-9.06, 12.69, 34.61], [1.76, 8.32, 34.59], [-1.33, 3.94, 34.59], [-7.75, 11.75, 34.31], [0.58, 5.87, 34.08], [1.97, 3.26, 33.94], [3.5, 5.44, 33.95], [-5.86, 16.99, 32.94], [-6.12, 13.9, 32.72], [-9.21, 9.51, 32.72], [3.57, 7.91, 32.72], [-0.34, 2.37, 32.72], [2.9, 10.8, 32.49], [1.26, 7.02, 31.49], [-0.28, 4.84, 31.49], [2.65, 4.41, 31.36], [-7.58, 11.66, 31.13], [-0.1, 6.34, 30.83], [2.99, 10.78, 30.85], [-10.9, 10.8, 30.87], [-7.78, 15.04, 30.92], [4.32, 9.89, 30.42], [-5.94, 16.96, 30.32], [-4.58, 14.5, 30.24], [-9.22, 7.9, 30.25], [0.09, 6.2, 29.21], [-0.26, 3.13, 29.02], [2.75, 7.41, 29.17], [-9.17, 10.3, 29.06], [-6.67, 13.65, 28.78], [3.18, 4.8, 28.32], [-11.54, 9.24, 27.97], [5.07, 7.44, 27.7], [-3.45, 15.36, 27.33], [-1.13, 0.87, 26.11], [6.0, 8.53, 26.93], [2.79, 4.16, 26.88], [1.71, 8.5, 27.18], [-8.21, 8.76, 27.25], [-8.3, 12.07, 26.22], [-0.16, 5.95, 26.63], [1.6, 3.1, 27.19], [2.21, 5.28, 25.83], [-5.37, 16.5, 25.85], [-10.01, 9.95, 25.63], [3.33, 7.49, 25.46], [-4.8, 6.45, 43.5], [0.17, 8.7, 43.65], [-2.74, 8.1, 43.53], [-3.92, 4.22, 42.35], [0.77, 10.82, 42.65], [-2.57, 14.92, 42.57], [-0.39, 13.33, 42.47], [0.81, 12.31, 42.0], [-2.32, 7.9, 41.98], [-4.18, 12.39, 42.23], [-6.57, 7.73, 42.26], [-0.92, 7.04, 41.85], [-5.04, 9.87, 41.72], [-3.56, 7.14, 41.2], [-2.09, 9.34, 41.24], [0.63, 12.17, 40.38], [0.63, 9.14, 40.11], [-2.39, 4.86, 40.21], [-2.09, 11.83, 40.37], [-5.96, 6.33, 40.11], [-2.72, 14.78, 40.0], [-4.37, 10.99, 39.01], [-5.89, 8.83, 39.01], [-2.99, 8.43, 38.81], [-0.84, 6.87, 38.6], [-5.7, 10.32, 38.32], [-2.59, 14.68, 38.36], [-4.15, 5.93, 38.34], [-1.05, 10.31, 38.34], [-1.28, 13.74, 38.06], [0.87, 12.23, 37.82], [-3.94, 14.0, 37.69], [-8.59, 7.43, 37.7], [-5.57, 10.23, 36.69], [-5.83, 7.13, 36.47], [-2.74, 11.5, 36.46], [-2.33, 5.52, 36.46], [-0.05, 8.73, 36.47], [-3.01, 8.41, 36.24], [-4.64, 4.63, 35.24], [0.01, 11.2, 35.23], [-3.25, 15.15, 35.11], [-1.11, 13.64, 34.87], [0.2, 12.7, 34.57], [-2.87, 8.32, 34.61], [-4.43, 12.7, 34.59], [-7.52, 8.32, 34.59], [-1.57, 7.38, 34.31], [-5.6, 10.24, 34.08], [-4.22, 7.64, 33.94], [-2.68, 9.82, 33.95], [0.33, 12.61, 32.94], [0.07, 9.52, 32.72], [-3.03, 5.14, 32.72], [-2.62, 12.28, 32.72], [-6.52, 6.75, 32.72], [-3.29, 15.17, 32.49], [-4.92, 11.39, 31.49], [-6.46, 9.22, 31.49], [-3.54, 8.79, 31.36], [-1.39, 7.28, 31.13], [-6.28, 10.71, 30.84], [-3.21, 15.14, 30.86], [-4.73, 6.45, 30.84], [-1.58, 10.65, 30.92], [-1.91, 14.22, 30.43], [0.25, 12.59, 30.3], [1.65, 10.12, 30.17], [-3.05, 3.56, 30.29], [-6.1, 10.57, 29.22], [-6.46, 7.44, 28.97], [-3.38, 11.8, 29.22], [-2.99, 5.93, 29.01], [-0.43, 9.31, 28.65], [-2.94, 9.28, 28.19], [-5.4, 4.98, 27.97], [-1.1, 11.85, 27.77], [2.82, 10.92, 27.39], [-7.25, 5.16, 26.0], [-0.16, 12.88, 26.93], [-3.39, 8.64, 26.76], [-4.59, 13.04, 27.4], [-2.01, 4.35, 27.31], [-2.14, 7.8, 26.05], [-6.34, 10.37, 26.72], [-4.64, 7.65, 27.08], [-3.94, 9.79, 25.7], [0.94, 12.03, 26.01], [-3.92, 5.62, 25.58], [-3.17, 12.21, 25.57]], "relaxed_positions_A": [[0.88, 4.3, 6.75], [-8.03, 8.96, 6.94], [-8.52, 11.08, 6.81], [-5.66, 14.73, 6.98], [1.56, 2.26, 7.12], [4.66, 6.6, 7.13], [2.48, 7.08, 7.03], [-3.74, 10.77, 7.32], [-1.24, 4.23, 7.28], [-10.09, 8.77, 7.35], [1.75, 5.41, 8.44], [5.31, 7.93, 8.65], [-7.05, 9.6, 8.73], [-8.29, 14.04, 8.72], [-7.91, 11.79, 8.82], [-1.75, 7.35, 8.73], [-5.69, 12.17, 8.95], [2.13, 3.16, 9.02], [-0.47, 5.47, 8.96], [-4.81, 10.03, 9.05], [-0.74, 8.64, 10.36], [4.43, 6.73, 10.49], [2.1, 6.54, 10.44], [-0.47, 2.34, 10.62], [-1.54, 4.38, 10.7], [-7.74, 8.75, 10.71], [-5.71, 15.17, 10.76], [-8.28, 10.97, 10.94], [-10.62, 10.79, 10.93], [-5.44, 8.83, 11.02], [-1.35, 7.52, 12.3], [-5.7, 12.02, 12.37], [-8.27, 14.39, 12.39], [-0.49, 5.32, 12.47], [1.74, 5.74, 12.54], [-4.45, 10.12, 12.54], [2.08, 3.5, 12.61], [0.86, 7.94, 12.69], [-11.52, 9.57, 12.71], [-7.93, 12.17, 12.78], [3.95, 8.74, 14.12], [-4.83, 13.26, 14.2], [-2.35, 6.8, 14.21], [-8.54, 10.62, 14.34], [-7.73, 15.31, 14.43], [1.55, 2.19, 14.43], [-0.74, 2.5, 14.53], [2.35, 6.32, 14.66], [1.74, 8.61, 14.67], [-7.04, 13.13, 14.75], [-4.45, 9.71, 16.09], [2.24, 3.55, 16.16], [-0.86, 5.19, 16.18], [-11.36, 9.63, 16.26], [-1.74, 7.38, 16.33], [-7.93, 11.76, 16.33], [0.49, 7.81, 16.4], [5.18, 7.49, 16.48], [-6.68, 9.86, 16.5], [1.35, 5.61, 16.57], [-6.93, 13.05, 17.9], [1.35, 2.32, 17.99], [-4.1, 10.89, 18.0], [2.6, 6.7, 18.13], [-7.73, 8.75, 18.22], [-1.55, 4.38, 18.22], [-8.79, 10.8, 18.32], [-2.08, 6.61, 18.45], [-7.54, 15.18, 18.46], [0.74, 4.45, 18.54], [-7.52, 11.89, 19.88], [0.5, 7.66, 19.96], [-11.35, 9.97, 19.95], [-6.68, 9.67, 20.09], [-4.46, 10.09, 20.07], [1.72, 5.74, 20.11], [5.19, 7.9, 20.14], [-5.3, 12.3, 20.29], [-8.46, 13.94, 20.24], [-1.74, 7.81, 20.32], [0.87, 4.35, 21.7], [-7.97, 8.89, 21.87], [-8.48, 11.18, 21.79], [-5.53, 14.92, 21.89], [-10.78, 10.95, 21.96], [4.55, 6.61, 21.98], [2.29, 6.84, 22.12], [-3.81, 10.63, 22.18], [-1.37, 4.32, 22.34], [-10.2, 8.73, 22.51], [1.77, 5.15, 23.62], [5.24, 8.08, 23.53], [-7.19, 9.61, 23.91], [-8.31, 14.0, 23.64], [-7.82, 11.91, 23.89], [-1.73, 7.55, 23.8], [-5.53, 11.93, 24.0], [-10.2, 11.73, 23.95], [-0.4, 5.79, 24.07], [-4.97, 9.69, 23.8], [-2.22, 13.05, 6.75], [1.25, 8.96, 6.94], [0.76, 11.08, 6.81], [-2.57, 5.98, 6.98], [-1.53, 11.01, 7.12], [-4.62, 6.6, 7.13], [-6.8, 7.08, 7.03], [-0.64, 2.02, 7.32], [-4.33, 12.98, 7.28], [-0.81, 8.77, 7.35], [-7.53, 5.41, 8.44], [-3.97, 7.93, 8.65], [2.23, 9.6, 8.73], [-5.19, 5.29, 8.72], [1.38, 11.79, 8.82], [-4.84, 16.1, 8.73], [-2.6, 3.42, 8.95], [-0.96, 11.91, 9.02], [-3.56, 14.22, 8.96], [-1.72, 1.28, 9.05], [-10.02, 8.64, 10.36], [-4.85, 6.73, 10.49], [-7.18, 6.54, 10.44], [-3.56, 11.09, 10.62], [-4.63, 13.13, 10.7], [1.54, 8.75, 10.71], [-2.62, 6.42, 10.76], [1.0, 10.97, 10.94], [-1.34, 10.79, 10.93], [3.84, 8.83, 11.02], [-10.63, 7.52, 12.3], [-2.6, 3.27, 12.37], [-5.18, 5.64, 12.39], [-3.58, 14.07, 12.47], [-7.54, 5.74, 12.54], [-1.35, 1.37, 12.54], [-1.01, 12.25, 12.61], [-8.43, 7.94, 12.69], [-2.24, 9.57, 12.71], [-4.83, 3.42, 12.78], [-5.33, 8.74, 14.12], [-1.74, 4.51, 14.2], [-5.45, 15.55, 14.21], [0.74, 10.62, 14.34], [-4.64, 6.56, 14.43], [-1.55, 10.94, 14.43], [-3.83, 11.25, 14.53], [-6.93, 6.32, 14.66], [-7.54, 8.61, 14.67], [-3.95, 4.38, 14.75], [-1.35, 0.96, 16.09], [-0.86, 12.3, 16.16], [-3.95, 13.94, 16.18], [-2.08, 9.63, 16.26], [-4.83, 16.13, 16.33], [1.35, 11.76, 16.33], [-8.79, 7.81, 16.4], [-4.1, 7.49, 16.48], [2.6, 9.86, 16.5], [-7.93, 5.61, 16.57], [-3.83, 4.3, 17.9], [-1.74, 11.07, 17.99], [-1.01, 2.14, 18.0], [-6.68, 6.7, 18.13], [1.55, 8.75, 18.22], [-4.64, 13.13, 18.22], [0.49, 10.8, 18.32], [-5.18, 15.36, 18.45], [-4.45, 6.43, 18.46], [-2.35, 13.2, 18.54], [-4.43, 3.14, 19.88], [-8.82, 7.68, 20.0], [-2.1, 9.98, 19.91], [2.64, 9.68, 20.04], [-1.34, 1.4, 20.13], [-7.55, 5.78, 20.12], [-4.09, 7.85, 20.17], [-2.22, 3.61, 20.31], [-5.37, 5.16, 20.22], [-4.87, 16.52, 20.35], [-2.24, 13.18, 21.7], [1.4, 8.87, 21.79], [0.74, 11.11, 21.72], [-2.29, 6.33, 21.95], [-1.52, 11.0, 21.91], [-4.62, 6.45, 21.98], [-6.86, 6.93, 22.12], [-0.69, 2.05, 22.23], [-4.43, 12.95, 22.3], [-0.83, 8.83, 22.34], [-7.44, 5.31, 23.69], [-3.94, 7.74, 23.7], [2.39, 9.53, 23.77], [-5.21, 5.0, 23.54], [1.22, 11.58, 23.9], [-5.04, 15.99, 23.78], [-2.69, 3.44, 23.93], [-1.11, 11.81, 23.91], [-3.52, 14.36, 24.05], [-1.71, 1.4, 24.05], [1.37, 2.07, 43.59], [-6.03, 13.07, 43.74], [-8.94, 12.47, 43.62], [-10.12, 8.59, 42.44], [-5.43, 15.18, 42.74], [3.6, 10.54, 42.66], [5.78, 8.94, 42.56], [-5.39, 16.67, 42.09], [-8.52, 12.26, 42.07], [2.0, 8.0, 42.32], [-0.39, 3.35, 42.35], [-7.12, 11.41, 41.94], [1.14, 5.48, 41.81], [-9.76, 11.5, 41.29], [-8.29, 13.71, 41.33], [-5.57, 16.53, 40.46], [-5.57, 13.51, 40.2], [-8.59, 9.22, 40.3], [4.08, 7.44, 40.46], [0.21, 1.95, 40.2], [3.45, 10.4, 40.09], [1.8, 6.61, 39.1], [0.28, 4.44, 39.09], [-9.2, 12.79, 38.9], [-7.04, 11.23, 38.69], [0.47, 5.93, 38.41], [3.58, 10.29, 38.45], [-10.35, 10.3, 38.43], [-7.25, 14.67, 38.43], [4.89, 9.35, 38.15], [-5.33, 16.59, 37.91], [2.24, 9.62, 37.78], [-2.41, 3.04, 37.79], [0.6, 5.84, 36.78], [0.34, 2.75, 36.56], [3.43, 7.11, 36.55], [-8.54, 9.89, 36.55], [-6.26, 13.1, 36.56], [-9.21, 12.77, 36.33], [-10.84, 8.99, 35.33], [-6.19, 15.57, 35.32], [2.92, 10.76, 35.19], [5.07, 9.26, 34.96], [-6.0, 17.07, 34.66], [-9.07, 12.68, 34.7], [1.74, 8.31, 34.68], [-1.35, 3.93, 34.68], [-7.77, 11.74, 34.4], [0.57, 5.86, 34.17], [1.95, 3.25, 34.03], [3.49, 5.43, 34.04], [-5.87, 16.98, 33.03], [-6.13, 13.88, 32.81], [-9.23, 9.5, 32.81], [3.56, 7.9, 32.81], [-0.35, 2.36, 32.81], [2.88, 10.79, 32.58], [1.25, 7.0, 31.58], [-0.29, 4.83, 31.57], [2.64, 4.4, 31.45], [-7.59, 11.64, 31.21], [-0.11, 6.33, 30.92], [2.98, 10.77, 30.94], [-10.91, 10.79, 30.98], [-7.79, 15.03, 31.02], [4.3, 9.89, 30.5], [-5.96, 16.94, 30.42], [-4.6, 14.49, 30.33], [-9.24, 7.89, 30.35], [0.08, 6.2, 29.3], [-0.29, 3.1, 29.12], [2.74, 7.38, 29.25], [-9.18, 10.29, 29.17], [-6.69, 13.61, 28.89], [3.14, 4.76, 28.47], [-11.52, 9.22, 28.1], [5.08, 7.41, 27.83], [-3.48, 15.35, 27.49], [-1.14, 0.85, 26.27], [6.01, 8.51, 27.07], [2.77, 4.14, 27.0], [1.7, 8.49, 27.26], [-8.22, 8.75, 27.35], [-8.32, 12.06, 26.35], [-0.16, 5.91, 26.73], [1.57, 3.08, 27.27], [2.23, 5.28, 25.96], [-5.37, 16.5, 25.97], [-10.01, 9.94, 25.74], [3.37, 7.48, 25.54], [-4.82, 6.44, 43.59], [0.16, 8.69, 43.74], [-2.75, 8.09, 43.62], [-3.94, 4.21, 42.44], [0.76, 10.81, 42.74], [-2.58, 14.91, 42.66], [-0.4, 13.32, 42.56], [0.79, 12.3, 42.09], [-2.33, 7.88, 42.07], [-4.19, 12.38, 42.32], [-6.58, 7.72, 42.35], [-0.94, 7.03, 41.94], [-5.05, 9.86, 41.81], [-3.58, 7.13, 41.29], [-2.1, 9.33, 41.33], [0.62, 12.16, 40.46], [0.62, 9.13, 40.2], [-2.4, 4.85, 40.3], [-2.11, 11.81, 40.46], [-5.98, 6.32, 40.2], [-2.74, 14.77, 40.09], [-4.38, 10.98, 39.1], [-5.9, 8.82, 39.09], [-3.01, 8.41, 38.9], [-0.86, 6.85, 38.69], [-5.72, 10.3, 38.41], [-2.6, 14.67, 38.45], [-4.16, 5.92, 38.43], [-1.06, 10.3, 38.43], [-1.3, 13.73, 38.15], [0.85, 12.22, 37.91], [-3.95, 13.99, 37.78], [-8.6, 7.42, 37.79], [-5.59, 10.21, 36.78], [-5.85, 7.12, 36.56], [-2.76, 11.49, 36.55], [-2.35, 5.51, 36.55], [-0.07, 8.72, 36.56], [-3.02, 8.4, 36.33], [-4.65, 4.62, 35.33], [-0.01, 11.19, 35.32], [-3.27, 15.14, 35.19], [-1.12, 13.63, 34.96], [0.19, 12.69, 34.66], [-2.89, 8.3, 34.7], [-4.44, 12.68, 34.68], [-7.53, 8.31, 34.68], [-1.58, 7.36, 34.4], [-5.62, 10.23, 34.17], [-4.23, 7.63, 34.03], [-2.7, 9.8, 34.04], [0.32, 12.6, 33.03], [0.06, 9.51, 32.81], [-3.04, 5.12, 32.81], [-2.63, 12.27, 32.81], [-6.54, 6.73, 32.81], [-3.3, 15.16, 32.58], [-4.94, 11.38, 31.58], [-6.48, 9.2, 31.57], [-3.55, 8.78, 31.45], [-1.4, 7.27, 31.21], [-6.29, 10.7, 30.93], [-3.22, 15.13, 30.95], [-4.73, 6.44, 30.95], [-1.59, 10.64, 31.02], [-1.92, 14.21, 30.51], [0.24, 12.57, 30.4], [1.64, 10.11, 30.26], [-3.07, 3.55, 30.38], [-6.11, 10.57, 29.31], [-6.47, 7.41, 29.06], [-3.39, 11.79, 29.32], [-3.0, 5.94, 29.11], [-0.46, 9.27, 28.72], [-2.99, 9.26, 28.33], [-5.4, 4.97, 28.09], [-1.1, 11.84, 27.89], [2.78, 10.9, 27.55], [-7.25, 5.15, 26.12], [-0.16, 12.88, 27.05], [-3.4, 8.62, 26.89], [-4.6, 13.03, 27.5], [-2.03, 4.33, 27.42], [-2.13, 7.78, 26.22], [-6.34, 10.34, 26.82], [-4.66, 7.64, 27.18], [-3.92, 9.77, 25.81], [0.93, 12.03, 26.13], [-3.9, 5.59, 25.67], [-3.17, 12.2, 25.67]], "largest_force_eV_per_A": 0.057}, "notes_on_the_results": {"warnings": ["Ba₃SiO₅'s bare levels, and so the dipole, are those of its partly filled plane, and may be far from a real surface's. So may the line-up, where the crystals hardly bond.", "The joined cell has rearranged, moving an atom of O in Ba₃SiO₅ by 1.6 Å, and another search could end elsewhere."]}, "run_times": ["structure search with the learned potential PET-MAD and D3 (380 atoms): 1,956 s on 16 vCPUs (AMD EPYC).", "r²SCAN+rVV10 potentials and edges of a bulk crystal in our DFT code (40 atoms): 15 s on 16 vCPUs (AMD EPYC).", "HSE06 band edges of a bulk crystal in our DFT code (40 atoms): 206 s on 60 vCPUs (AMD EPYC).", "r²SCAN+rVV10 potentials and edges of a bulk crystal in our DFT code (18 atoms): 9 s on 16 vCPUs (AMD EPYC).", "HSE06 band edges of a bulk crystal in our DFT code (18 atoms): 22 s on 16 vCPUs (Intel Xeon).", "r²SCAN+rVV10 relaxation of a slab in our DFT code, 3 runs (380 atoms): 4,684 to 6,409 s each on 60 vCPUs (Intel Xeon).", "r²SCAN+rVV10 single point of a slab in our DFT code, 2 runs (380 atoms): 1,233 to 1,339 s each on 60 vCPUs (Intel Xeon).", "r²SCAN+rVV10 relaxation of a slab in our DFT code, 2 runs (200 atoms): 2,478 to 2,699 s each on 16 vCPUs (Intel Xeon).", "r²SCAN+rVV10 single point of a slab in our DFT code, 2 runs (200 atoms): 619 to 2,170 s each on 16 vCPUs (Intel Xeon).", "r²SCAN+rVV10 relaxation of a slab in our DFT code (180 atoms): 241 s on 16 vCPUs (Intel Xeon).", "r²SCAN+rVV10 single point of a slab in our DFT code (180 atoms): 209 s on 16 vCPUs (Intel Xeon)."]}